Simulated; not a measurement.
{"title": "Ordered monolayers of R–SO₃H (R = 1H,1H,2H,2H-perfluorodecyl) on bare monoclinic HfO₂(001)", "method": "Plane-wave PAW DFT in VASP 6.6.1, at 0 K with no vibrations. rev-vdW-DF2 relaxed the structures, and r²SCAN+rVV10, optB88-vdW and BEEF-vdW are single points on those. The three vdW-DFs use VASP's recommended PAW datasets at 500 eV, and r²SCAN+rVV10 harder ones at 600 eV. The single points have real-space projectors, a dipole correction and on a metal a finer mesh of k-points than the relaxations. Smearing is Gaussian, of 0.15 eV on a metal and otherwise 0.03, and energies are extrapolated to none. At each density, rigid molecules with extended chains were packed from random starts, the learned potential PET-MAD-S with D3 relaxed and varied the best of those, and DFT relaxed the lowest few. The free molecule is the lowest of up to four conformers, with its chain extended. A second search on the potential began from the lowest arrangements of the heads and their protons that it had found with ethyl tails.", "known_errors": "This kind of calculation missed our marks against measured monolayers, each of which was compared at its measured density, or else at the one with the lowest energy per molecule. For 33 layers the change of work function was off by 0.5 to 0.6 eV (69 to 87%, by the functional), mostly too negative, which is about as poor as guessing one value. Only 8 of those were measured from a clean face, and there rev-vdW-DF2 was off by 0.4 eV (56%). The tilts of 22 were off by 23° (109%), mostly too large. The thicknesses of 13 were off by 18%, and the densities of 18 by 19%, both mostly too small. The energies are unchecked. A second, harder search of 55 random layers found a packing over 0.1 eV lower for 3 of them, by up to 0.3 eV (16%). It moved their changes of work function, which depend strongly on the packing, by about 0.14 eV (12%) on average, and by up to 1.6 eV. Finer k-points moved 16 layers' energies by at most 0.02 eV (0.3% on average). The layer is a perfect crystal with at most three molecules in its cell, on a flat face. So small a cell can space the heads unevenly, which overstates a layer's crowding. A real layer has disordered chains, domains and pinholes, and may rebuild the face, as thiolates do on Cu, Ag and Au by binding adatoms. The search started from the stated form of the head, with acidic protons free to move, so another form may be lower. No barrier to forming the layer, or to its falling apart, was calculated. The energies leave out the entropy that a gas loses on binding, and any solvent, so they don't by themselves say which density forms. ", "face": {"name": "bare monoclinic HfO₂(001)", "made": "The slab was cut from the bulk crystal, with 4 trilayers, of which the lowest is held. Its back is bare and relaxed. It keeps the lattice constants of r²SCAN+rVV10, and was relaxed again in each layer's own cell.", "reference": "In some cells the clean face takes another form, which in rev-vdW-DF2 lowers its energy by 0.26 eV per nm², and changes its work function by +0.32 eV. The energies and changes of work function all count from that form, whose gain per area and vacuum level are from runs in one such cell."}, "molecule": {"formula": "C₁₀H₅F₁₇O₃S", "smiles": "OS(=O)(=O)CCC(F)(F)C(F)(F)C(F)(F)C(F)(F)C(F)(F)C(F)(F)C(F)(F)C(F)(F)F", "R": "1H,1H,2H,2H-perfluorodecyl"}, "equation": "R–SO₃H → RSO₃* + H*", "notation": "* marks what is on the face, and a negative energy is downhill from the clean face and the gas. The H* is on one of the face's anions. A tilt is from the face's normal, and the thickness runs from the clean face's highest atom to each molecule's highest, both other than H, and is averaged over the cell's molecules. The change of work function is that of the vacuum level over the face, against that under the slab. It leaves out band bending.", "layers": [{"molecules_per_nm²": 3.79, "area_per_molecule_Å²": 26.4, "molecules_in_the_cell": 1, "k_points": "3×3", "energy_of_the_equation_per_molecule_eV": {"rev-vdW-DF2": -3.49, "r²SCAN+rVV10": -4.0, "optB88-vdW": -4.19, "BEEF-vdW": -3.08}, "energy_per_area_in_rev-vdW-DF2_eV_per_nm²": -13.2, "change_of_work_function_eV": {"rev-vdW-DF2": -0.06, "r²SCAN+rVV10": -0.05, "optB88-vdW": -0.06, "BEEF-vdW": 0.01}, "tilt_of_each_tail_degrees": [21], "thickness_Å": 14.6, "gauche_bonds_within_the_cell's_tails": 0, "each_molecule's_bonds_to_the_face_Å": ["O–Hf 2.31, O–Hf 2.34, O–Hf 2.45"], "packings_relaxed_with_the_potential": 215, "DFT's_other_packings_above_it_eV_per_molecule": [0.03, 0.11]}, {"molecules_per_nm²": 2.53, "area_per_molecule_Å²": 39.6, "molecules_in_the_cell": 2, "k_points": "2×3", "energy_of_the_equation_per_molecule_eV": {"rev-vdW-DF2": -3.55, "r²SCAN+rVV10": -4.03, "optB88-vdW": -4.17, "BEEF-vdW": -3.26}, "energy_per_area_in_rev-vdW-DF2_eV_per_nm²": -9.0, "change_of_work_function_eV": {"rev-vdW-DF2": -0.85, "r²SCAN+rVV10": -0.84, "optB88-vdW": -0.85, "BEEF-vdW": -0.79}, "tilt_of_each_tail_degrees": [48, 54], "thickness_Å": 11.1, "gauche_bonds_within_the_cell's_tails": 0, "each_molecule's_bonds_to_the_face_Å": ["O–Hf 2.11, O–Hf 2.32", "O–Hf 2.11, O–Hf 2.30"], "packings_relaxed_with_the_potential": 434, "DFT's_other_packings_above_it_eV_per_molecule": [0.18, 0.28], "notes_on_the_results": {"doubts": ["One of the face's O has moved by 2.0 Å under the layer, and the values include that change of the face."]}}, {"molecules_per_nm²": 1.9, "area_per_molecule_Å²": 52.8, "molecules_in_the_cell": 1, "k_points": "2×3", "energy_of_the_equation_per_molecule_eV": {"rev-vdW-DF2": -3.67, "r²SCAN+rVV10": -4.15, "optB88-vdW": -4.3, "BEEF-vdW": -3.4}, "energy_per_area_in_rev-vdW-DF2_eV_per_nm²": -7.0, "change_of_work_function_eV": {"rev-vdW-DF2": -0.64, "r²SCAN+rVV10": -0.62, "optB88-vdW": -0.64, "BEEF-vdW": -0.59}, "tilt_of_each_tail_degrees": [63], "thickness_Å": 8.6, "gauche_bonds_within_the_cell's_tails": 0, "each_molecule's_bonds_to_the_face_Å": ["O–Hf 2.08, O–Hf 2.34"], "packings_relaxed_with_the_potential": 234, "DFT's_other_packings_above_it_eV_per_molecule": [0.14, 0.4], "notes_on_the_results": {"doubts": ["One of the face's O has moved by 1.8 Å under the layer, and the values include that change of the face."]}}], "between_the_densities": {"molecules_per_nm²_with_the_lowest_energy_per_molecule": {"rev-vdW-DF2": 1.9, "r²SCAN+rVV10": 1.9, "optB88-vdW": 1.9, "BEEF-vdW": 1.9}, "one_density_is_within_0.05_eV_of_the_lowest_in_every_method": true, "energy_of_each_added_molecule_eV": {"from 1.90 to 2.53 per nm²": {"rev-vdW-DF2": -3.2, "r²SCAN+rVV10": -3.7, "optB88-vdW": -3.8, "BEEF-vdW": -2.9}, "from 2.53 to 3.79 per nm²": {"rev-vdW-DF2": -3.4, "r²SCAN+rVV10": -3.9, "optB88-vdW": -4.2, "BEEF-vdW": -2.7}}, "note": "An added molecule's energy is a small difference between two layers, which magnifies their errors several times."}, "structure_of_one_layer": {"molecules_per_nm²": 3.79, "cell_Å": [[5.089, 0.0, 0.0], [0.0, 5.184, 0.0], [0.0, 0.0, 42.0]], "atoms_Å": ["O 4.04 3.69 1.00 held", "O 1.29 1.03 1.26 held", "Hf 2.81 4.95 1.89 held", "Hf 0.11 2.40 2.10 held", "O 1.55 3.67 2.67 held", "O 3.63 1.30 3.00 held", "O 3.94 3.96 3.58", "O 0.86 1.61 4.01", "Hf 2.48 2.81 4.46", "Hf 4.75 0.22 4.83", "O 1.26 4.19 5.28", "O 3.18 1.30 5.75", "O 3.61 3.85 6.16", "O 0.42 0.95 6.69", "Hf 2.07 4.96 7.11", "Hf 4.30 2.37 7.47", "O 0.88 3.52 7.89", "O 2.76 1.30 8.38", "O 3.20 3.95 8.82", "O -0.01 1.60 9.32", "Hf 1.63 2.76 9.74", "Hf 3.97 0.17 10.14", "O 0.50 4.23 10.52", "O 2.17 0.99 10.88", "O 3.05 3.47 11.42", "S 3.81 2.72 12.53", "O 4.67 3.61 13.26", "O 4.50 1.53 11.97", "C 2.55 2.12 13.65", "C 3.26 1.38 14.79", "C 2.27 0.93 15.84", "F 1.50 2.00 16.27", "F 1.39 -0.00 15.32", "C 2.99 0.29 17.07", "F 3.57 -0.87 16.63", "F 3.98 1.16 17.45", "C 2.11 -0.01 18.34", "F 1.55 1.16 18.76", "F 1.12 -0.88 17.97", "C 2.91 -0.63 19.54", "F 3.91 0.24 19.89", "F 3.47 -1.81 19.13", "C 2.04 -0.91 20.83", "F 1.05 -1.79 20.50", "F 1.48 0.27 21.24", "C 2.85 -1.50 22.04", "F 3.42 -2.68 21.64", "F 3.84 -0.63 22.38", "C 2.00 -1.78 23.32", "F 1.02 -2.68 23.03", "F 1.43 -0.62 23.75", "C 2.81 -2.36 24.54", "F 3.41 -3.52 24.22", "F 3.75 -1.48 24.96", "F 1.94 -2.58 25.55", "H 2.01 3.02 14.00", "H 1.87 1.48 13.08", "H 3.79 0.49 14.41", "H 4.00 2.04 15.27", "H 1.47 0.26 10.89"]}, "run_times": ["rev-vdW-DF2 relaxation of a molecule in VASP, with the learned potential PET-MAD-S choosing the steps, 3 runs (36 atoms): 554 to 1,291 s each on 32 vCPUs (AMD EPYC).", "single points of a molecule in VASP, in rev-vdW-DF2, optB88-vdW, BEEF-vdW (36 atoms): 1,272 s on 32 vCPUs (AMD EPYC).", "single points of a molecule in VASP, in r²SCAN+rVV10 (36 atoms): 409 s on 32 vCPUs (Intel Xeon).", "search over packings with the learned potential PET-MAD-S and D3, 13 runs (36 to 84 atoms): 222 to 1,118 s each on 16 vCPUs (AMD EPYC, Intel Xeon).", "rev-vdW-DF2 relaxation in VASP, with the learned potential PET-MAD-S choosing the steps, 11 runs (60 to 144 atoms): 270 to 3,303 s each on 32 vCPUs (AMD EPYC, Intel Xeon).", "rev-vdW-DF2 relaxation in VASP, with the learned potential PET-MAD-S choosing the steps, 5 runs (24 to 48 atoms): 194 to 585 s each on 16 vCPUs (AMD EPYC, Intel Xeon).", "single points in VASP, in rev-vdW-DF2, optB88-vdW, BEEF-vdW, 4 runs (60 to 144 atoms): 321 to 1,232 s each on 32 vCPUs (AMD EPYC).", "single points in VASP, in r²SCAN+rVV10, 6 runs (24 to 144 atoms): 206 to 2,909 s each on 32 vCPUs (AMD EPYC, Intel Xeon).", "single points in VASP, in rev-vdW-DF2, with spin, 3 runs (60 to 144 atoms): 342 to 1,624 s each on 32 vCPUs (AMD EPYC).", "single points in VASP, in rev-vdW-DF2, optB88-vdW, BEEF-vdW, 2 runs (24 to 48 atoms): 453 to 2,069 s each on 16 vCPUs (AMD EPYC).", "search over packings with the learned potential PET-MAD-S and D3, 7 runs (96 to 144 atoms): 745 to 2,812 s each on 32 vCPUs (AMD EPYC, Intel Xeon)."]}